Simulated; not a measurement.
{"formula": "BaPdCl6", "space_group": "C2/c", "property": "Bader charges", "method": {"name": "r²SCAN+rVV10, with Bader's analysis of the density", "program": "our DFT code", "known_error": "In our tests on over 100 crystals, our DFT code's and VASP's mean charges of an element differed by 0.01 e in the median, and by about 0.3 e at most, in perchlorates, where our DFT code's match a calculation with all the electrons."}, "notes": ["A Bader charge is not an oxidation state: in a salt it's usually smaller, and in an alloy it also counts how the atoms share the space.", "Our own script averages the atoms' charges, and gives any maximum of the density on a bond between two like atoms of a non-metal or metalloid to those atoms.", "The remaining notes are on the crystal's structure and ground state.", "In our tests on compounds of Rh, Ir, Pd, Pt or Au with oxygen or a halogen, the gap in r²SCAN+rVV10 was typically 30 to 50% narrower than HSE06's, which may itself be too wide."], "caution": "The crystal's structure or ground state is in some doubt; see the notes after the results.", "structure": {"cell": {"a": 9.54, "b": 8.677, "c": 10.268, "beta": 90.91}, "sites": [["Ba", "4e", 0, 0.5274, 0.25], ["Pd", "4c", 0.25, 0.25, 0], ["Cl", "8f", 0.0162, 0.1958, 0.9501], ["Cl", "8f", 0.1987, 0.4878, 0.5028], ["Cl", "8f", 0.2043, 0.2288, 0.222]], "relaxed_in": "r²SCAN+rVV10", "starting_structure": "a guess, made by putting other elements into another crystal's structure, and relaxing or resizing it with learned potentials"}, "values": {"mean_charges_e": {"Ba": 1.63, "Pd": 1.03, "Cl": -0.44}, "mean_basin_volumes_Å3": {"Ba": 25.2, "Pd": 12.5, "Cl": 28.4}}, "ground_state": {"method": "r²SCAN+rVV10", "program": "our DFT code", "energy_above_hull_meV_per_atom": 0, "magnetic_order": "none"}, "notes_on_the_results": {"notes": ["The remaining notes are on the crystal's structure and ground state.", "Learned potentials relaxed some other structures of this formula and put them higher, and DFT didn't calculate them, so one may still be lower."]}, "run_times": {"this_property": ["Our DFT code, r²SCAN+rVV10 single point with Bader charges (16 atoms, 100 k-points): 17 s on 16 vCPUs (Intel Xeon)."]}}